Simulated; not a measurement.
{"property": "nucleation of a metal on a surface: a small cluster, flat against heaped", "metal": "Rh", "atoms": 2, "substrate": "bare wurtzite ZnO(10-10)", "series": ["Rh clusters on bare wurtzite ZnO(10-10), by the number of atoms", "Clusters of 2 atoms on bare wurtzite ZnO(10-10), by the metal", "Clusters of 2 Rh atoms, by the substrate"], "slab": "The slab was cut from the bulk crystal, with 4 bilayers, of which the lowest 2 are held. Its back is bare and relaxed. Its cell has 128 atoms.", "method": "Plane-wave PAW DFT, with a dipole correction, a 2×2 k-mesh shifted off Γ and 0.03 eV of Gaussian smearing, from which the energies are extrapolated to none. r²SCAN+rVV10 (cutoff 570 eV) chose the structures. PBEsol (510 eV) and rev-vdW-DF2 (510 eV) relaxed those again wherever they give a value, with no wider search. All are on r²SCAN+rVV10's lattice. HSE06+D3(BJ) (510 eV) gives single points on r²SCAN+rVV10's structures. In the DFT code each final energy had a search for lower electronic states with collinear spins, which doesn't try every magnetic order. There is no spin–orbit, zero-point or thermal term, and no vibrations were calculated. The free atom is in each method's lowest state, which needn't be the real atom's.", "search": "The learned potentials PET-MAD-S v1.6.0 and PET-OMat-S v1.0.0 (with D3) and a third one relaxed 350 random, grown and altered starts, and any that split or came within 4.3 Å of its periodic image was dropped. r²SCAN+rVV10 at 450 eV on a 1×1 k-mesh shifted off Γ began to relax 10 of their low structures, and went on with 3, of which 2 had the full settings. A potential also chose some of the relaxations' steps, but every structure here ends on DFT's own forces (at most 0.06 eV/Å, or 0.08 in the other relaxed methods).", "definitions": "A cluster is heaped if an atom sits on top of others, or stands over 1.2 Å above one and clearly further from the slab, so an upright one counts. Any other is called flat, and can be tilted, puckered or even three-dimensional. Either may be a saddle. One under which a bond of the slab has parted counts apart, as reacted. Reactions, alloying and defects weren't searched for. But for their difference, the energies are of the lower of flat and heaped, and a positive binding is a gain.", "known_errors": "This method missed our own marks against measurements. In r²SCAN+rVV10, dimers' binding on metals had a median error of 47% (0.09 eV; always guessing the measured median gives 34%), too strong in 6 of 14, with the right sign in 10 of 11 changes over 0.1 eV. Lone atoms' binding, nearly all on metals, had a median error of 26% (0.53 eV; always guessing the measured median gives 15%), too strong in 21 of 26, with the right sign in 48 of 62 changes over 0.1 eV. Whether the flat cluster of six is the lower gave the observed wetting in 50 of 59 pairs, and wrongly said 'wets' in 9 and 'does not wet' in 0, while guessing that metals alone are wetted gets 50. No nitride, silica or passivated face was among these. A search of twice the effort from another seed, on 25 random pairs of this sort, ended over 0.1 eV lower for 8 of 129 structures and as much higher for 1 (by at most 1.2 eV, or 11% of that one's binding against free atoms). It found 6 forms that the first hadn't, and missed 3. With a denser mesh (and a metal one layer thicker) or a wider sheet, the binding per atom of 12 clusters of four against free atoms moved by at most 0.09 eV (2%). Heaped less flat moved by at most 0.11 eV (10% of its mean size), but for one case whose new search missed the lowest heap, by 2.0 eV.", "doubts": ["Some of these results are doubtful; see the notes after them."], "energies_eV": {"binding per atom, against lone adatoms": {"r²SCAN+rVV10": 0.82, "PBEsol": 0.89, "rev-vdW-DF2": 0.84, "HSE06+D3(BJ)": 0.63}, "binding of the last atom, against a lone adatom": {"r²SCAN+rVV10": 1.63, "PBEsol": 1.78, "rev-vdW-DF2": 1.68, "HSE06+D3(BJ)": 1.26}, "energy per atom over the bulk metal": {"r²SCAN+rVV10": 2.63, "PBEsol": 3.03, "rev-vdW-DF2": 2.73}, "binding per atom, against free atoms": {"r²SCAN+rVV10": 3.16, "PBEsol": 3.65, "rev-vdW-DF2": 3.38, "HSE06+D3(BJ)": 2.62}}, "agreement_on_the_sign": {"binding per atom, against lone adatoms": "all 4 methods agree"}, "forms_not_found": {"heaped": "Of the heaped structures that r²SCAN+rVV10 followed, 1 became flat."}, "reacted_over_the_lowest_intact_in_r²SCAN+rVV10_eV": -0.21, "structures_in_r²SCAN+rVV10": {"surface_cell_ang": [[12.9, 0.0], [0.0, 10.39]], "flat": {"shape": "a line", "raised_atoms": 0, "distances_between_neighbours_ang": [2.31], "each_atom's_nearest_in_the_slab_ang": ["O 2.10", "O 2.10"], "heights_over_the_clean_slab's_highest_atom_but_H_ang": [1.63, 1.63], "largest_move_of_a_slab_atom_but_H_ang": 0.45, "bader_charge_e": 0.28, "atoms'_Hirshfeld_moments_muB": [1.8, 1.8], "moment_of_the_cell_muB": 4.0, "highest_filled_and_lowest_empty_level_on_the_mesh_from_the_vacuum_eV": [-5.01, -4.1], "binding_within_the_cluster_lifted_off_and_frozen_eV": 2.4, "binding_of_that_frozen_cluster_to_the_slab_eV": 3.92, "distance_to_its_periodic_image_ang": 10.4, "atoms_from_its_middle_ang": ["Rh 1.16 0.00 0.00", "Rh -1.16 0.00 0.00"], "nearest_slab_atoms_ang": ["O 1.61 -1.27 -1.60", "O -1.61 -1.27 -1.61", "Zn -1.51 1.99 -1.57", "Zn 1.51 1.99 -1.57", "Zn 0.00 -0.56 -2.59", "O 0.00 1.36 -2.72", "Zn -3.27 -0.60 -2.49", "Zn 3.27 -0.60 -2.49"]}, "reacted": {"shape": "a line", "distances_between_neighbours_ang": [2.63], "each_atom's_nearest_in_the_slab_ang": ["O 1.90, O 2.17", "O 1.90, O 2.17"], "heights_over_the_clean_slab's_highest_atom_but_H_ang": [1.15, 1.15], "slab_bonds_parted": {"O–Zn": 3}, "largest_move_of_a_slab_atom_but_H_ang": 2.2, "bader_charge_e": 0.43, "atoms'_Hirshfeld_moments_muB": [0.2, -0.2], "moment_of_the_cell_muB": 0.0, "highest_filled_and_lowest_empty_level_on_the_mesh_from_the_vacuum_eV": [-4.67, -4.37], "distance_to_its_periodic_image_ang": 10.3, "atoms_from_its_middle_ang": ["Rh -1.32 0.00 0.00", "Rh 1.32 0.00 0.00"], "nearest_slab_atoms_ang": ["O 0.00 1.29 0.43", "O -3.21 -0.36 -1.00", "O 3.20 -0.36 -1.00", "Zn 1.67 0.38 -2.27", "Zn -1.67 0.38 -2.27", "Zn 0.00 -1.81 -1.18", "Zn -3.14 -2.20 -1.41", "Zn 3.15 -2.20 -1.41", "O 1.64 2.32 -2.18", "O -1.63 2.32 -2.18", "Zn 0.00 2.74 -1.03"]}}, "states_in_HSE06+D3(BJ)": {"flat": {"moment_of_the_cell_muB": 4.0, "highest_filled_and_lowest_empty_level_on_the_mesh_from_the_vacuum_eV": [-5.06, -3.47]}, "clean slab": {"band_edges_from_the_vacuum_on_a_2x2_mesh_through_Gamma_eV": [-6.7, -4.17]}}, "lone_adatom": {"binding_against_the_free_atom_eV": {"r²SCAN+rVV10": 2.34, "PBEsol": 2.75, "rev-vdW-DF2": 2.55, "HSE06+D3(BJ)": 1.99}, "in_r²SCAN+rVV10": {"each_atom's_nearest_in_the_slab_ang": ["O 2.22, O 2.22"], "heights_over_the_clean_slab's_highest_atom_but_H_ang": [1.48], "largest_move_of_a_slab_atom_but_H_ang": 0.3, "bader_charge_e": 0.18, "atoms'_Hirshfeld_moments_muB": [1.2], "moment_of_the_cell_muB": 1.0, "highest_filled_and_lowest_empty_level_on_the_mesh_from_the_vacuum_eV": [-4.76, -4.04]}}, "free_atom's_unpaired_electrons": {"r²SCAN+rVV10": 3.0, "PBEsol": 3.0, "rev-vdW-DF2": 3.0, "HSE06+D3(BJ)": 3.0}, "bulk_metal_cohesive_energy_eV": {"r²SCAN+rVV10": 5.79, "PBEsol": 6.67, "rev-vdW-DF2": 6.11}, "clean_slab_in_r²SCAN+rVV10": {"band_edges_from_the_vacuum_on_a_2x2_mesh_through_Gamma_eV": [-5.91, -4.65]}, "notes_on_the_results": {"doubts": ["The lone adatom is only metastable. A separate search found one that stretches or opens a bond of the surface, and is more strongly bound by 0.10 eV in r²SCAN+rVV10 (4% of its binding).", "With 2 Rh a reacted structure lies lower in r²SCAN+rVV10, so the intact ones that the energies use are only metastable."]}, "run_times": ["relaxations with a learned potential, and not DFT, 5 runs (129 to 130 atoms): 1 to 14 s each on one shared H100.", "search for a cluster's structures on the learned potential PET-MAD-S v1.6.0, 2 runs (129 to 130 atoms): 268 to 734 s each on 8 vCPUs (AMD EPYC).", "search for a cluster's structures on the learned potential PET-OMat-S v1.0.0, 2 runs (129 to 130 atoms): 197 to 718 s each on 8 vCPUs (AMD EPYC).", "r²SCAN+rVV10 points of a first look at a cluster, in the DFT code, 10 runs (129 to 130 atoms): 205 to 708 s each on 8 vCPUs (AMD EPYC, Intel Xeon).", "r²SCAN+rVV10 points of a first look at a cluster (first steps chosen on PET-MAD-S v1.6.0, corrected to them), in the DFT code, 3 runs (129 to 130 atoms): 212 to 459 s each on 8 vCPUs (AMD EPYC).", "r²SCAN+rVV10 points of a first look at a cluster (first steps chosen on PET-OMat-S v1.0.0, corrected to them), in the DFT code, 5 runs (129 to 130 atoms): 226 to 609 s each on 8 vCPUs (AMD EPYC, Intel Xeon).", "r²SCAN+rVV10 points that relax a cluster (first steps chosen on PET-MAD-S v1.6.0, corrected to them), in the DFT code, 2 runs (130 atoms): 79 to 286 s each on 8 vCPUs (AMD EPYC).", "r²SCAN+rVV10 points that relax a cluster (first steps chosen on PET-OMat-S v1.0.0, corrected to them), in the DFT code, 2 runs (129 to 130 atoms): 345 to 1,797 s each on 8 vCPUs (AMD EPYC, Intel Xeon).", "r²SCAN+rVV10 points that relax a cluster, with the search for lower states (first steps chosen on PET-MAD-S v1.6.0, corrected to them), in the DFT code, 2 runs (130 atoms): 1,321 to 2,683 s each on 16 vCPUs (AMD EPYC, Intel Xeon).", "PBEsol points that relax a cluster, with the search for lower states (first steps chosen on PET-MAD-S v1.6.0, corrected to them), in the DFT code (130 atoms): 602 s on 16 vCPUs (AMD EPYC).", "rev-vdW-DF2 points that relax a cluster, with the search for lower states (first steps chosen on PET-MAD-S v1.6.0, corrected to them), in the DFT code (130 atoms): 656 s on 16 vCPUs (AMD EPYC).", "HSE06+D3(BJ) single point of a cluster on its slab, with the search for lower states, in the DFT code (130 atoms): 4,656 s on 32 vCPUs (AMD EPYC).", "r²SCAN+rVV10 single points of a cluster lifted off its slab, with the search for lower states, in the DFT code (2 atoms): 674 s on 8 vCPUs (Intel Xeon).", "r²SCAN+rVV10 relaxation of a clean slab (128 atoms): 218 s on 16 vCPUs (AMD EPYC).", "test of whether clusters break a slab's bonds, on the learned potential PET-MAD-S v1.6.0 (132 atoms): 329 s on 4 vCPUs (AMD EPYC).", "test of whether clusters break a slab's bonds, on the learned potential PET-OMat-S v1.0.0 (132 atoms): 204 s on 4 vCPUs (AMD EPYC).", "drawing of a cluster's random starts, 14 runs (129 to 134 atoms): 2 to 3 s each on 4 vCPUs (AMD EPYC).", "r²SCAN+rVV10 points that relax a cluster, in the DFT code, 2 runs (129 atoms): 124 to 219 s each on 8 vCPUs (Intel Xeon).", "r²SCAN+rVV10 points that relax a cluster, with the search for lower states, in the DFT code (129 atoms): 325 s on 16 vCPUs (AMD EPYC).", "PBEsol relaxation of a clean slab, 2 runs (128 atoms): 20 to 244 s each on 16 vCPUs (AMD EPYC).", "PBEsol points that relax a cluster, with the search for lower states, in the DFT code (129 atoms): 252 s on 16 vCPUs (AMD EPYC).", "rev-vdW-DF2 relaxation of a clean slab, 2 runs (128 atoms): 34 to 273 s each on 16 vCPUs (AMD EPYC).", "rev-vdW-DF2 points that relax a cluster, with the search for lower states, in the DFT code (129 atoms): 264 s on 16 vCPUs (AMD EPYC).", "HSE06+D3(BJ) single point of a cluster on its slab, with the search for lower states, in the DFT code (129 atoms): 90 s on one H200.", "r²SCAN+rVV10 single point of a clean slab, with the search for lower states, in the DFT code (128 atoms): 152 s on 16 vCPUs (AMD EPYC).", "r²SCAN+rVV10 states of a free atom in the DFT code (1 atoms): 56 s on 8 vCPUs (AMD EPYC).", "r²SCAN+rVV10 relaxation of a bulk metal in the DFT code (1 atoms): 12 s on 8 vCPUs (AMD EPYC).", "r²SCAN+rVV10 single point of a clean slab, for its band edges, in the DFT code (128 atoms): 11 s on one H200.", "PBEsol single point of a clean slab, with the search for lower states, in the DFT code (128 atoms): 90 s on 16 vCPUs (AMD EPYC).", "PBEsol states of a free atom in the DFT code (1 atoms): 18 s on 8 vCPUs (AMD EPYC).", "PBEsol relaxation of a bulk metal in the DFT code (1 atoms): 8 s on 8 vCPUs (AMD EPYC).", "rev-vdW-DF2 single point of a clean slab, with the search for lower states, in the DFT code (128 atoms): 140 s on 16 vCPUs (AMD EPYC).", "rev-vdW-DF2 states of a free atom in the DFT code (1 atoms): 38 s on 8 vCPUs (AMD EPYC).", "rev-vdW-DF2 relaxation of a bulk metal in the DFT code (1 atoms): 8 s on 8 vCPUs (AMD EPYC).", "HSE06+D3(BJ) single point of a clean slab, with the search for lower states, in the DFT code (128 atoms): 55 s on one H200.", "HSE06+D3(BJ) states of a free atom in the DFT code (1 atoms): 57 s on 8 vCPUs (AMD EPYC).", "HSE06+D3(BJ) single point of a clean slab, for its band edges, in the DFT code (128 atoms): 12 s on one H200."]}